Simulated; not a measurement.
{"formula": "Y4SiSb2", "space_group": "I-42d", "property": "orbital make-up of the electronic states", "method": {"name": "r²SCAN+rVV10, with Löwdin's projections of the states", "program": "our DFT code", "known_error": "In our tests on 61 crystals, our DFT code and VASP agreed within 0.05 eV on a centre and 1 point on a share nine times in ten, but another choice of orbitals often changes a share by 10 to 60% of itself, and typically moves a centre by 0.1 eV, or by 0.3 for an early metal's d and 0.7 for a metal's p."}, "notes": ["Our DFT code projects the states on free atoms' orbitals, made orthogonal by Löwdin's method, and our own script averages over energy, so counts and shares are approximate.", "A shell's centre is the mean energy of the middle 80% of its filled states, over all its element's atoms, and its marks are the means around their 10% and 90% points. Its count includes its share of the bonds, so a formally empty shell has one too.", "Energies are from the Fermi level, and states are counted down to −17 eV. A shell may have gaps between its marks, so its centre is a mean and needn't be a level. Weight in a distant band can pull a mark far out, and the centre too.", "Densities of states are of both spins, and are converged to about 5%, except beside narrow peaks and in dips. Those at the Fermi level are averaged over about 0.1 eV, so beside a steep edge they take in its tail.", "The rest of the states lies in shells that aren't named, such as most elements' outer s, or in no orbital, as between the atoms. Most metals' empty p shells aren't projected on, so their neighbours' counts and shares take in part of that weight.", "The d shell of Y is wide enough to take in part of the neighbours' states, so its weight in the filled states and at the Fermi level can be too high.", "These states are calculated without spin–orbit coupling, which would split Sb 5p."], "caution": "The crystal's structure or ground state is in some doubt; see the notes after the results.", "structure": {"cell": {"a": 8.963, "c": 9.242}, "sites": [["Y", "16e", 0.0695, 0.1909, 0.2966], ["Si", "4a", 0, 0, 0], ["Sb", "8d", 0.3847, 0.25, 0.125]], "relaxed_in": "r²SCAN+rVV10", "starting_structure": "a guess, made by putting other elements into a known structure and scaling its cell"}, "values": {"filled_shells": {"Y 4d": {"electrons_per_atom": 2.1, "centre_eV": -2.41, "lower_mark_eV": null, "upper_mark_eV": -0.3}, "Si 3p": {"electrons_per_atom": 3.2, "centre_eV": -2.11, "lower_mark_eV": -3.8, "upper_mark_eV": -1.4}, "Sb 5s": {"electrons_per_atom": 1.5, "centre_eV": -9.89, "lower_mark_eV": -10.4, "upper_mark_eV": -8.7}, "Sb 5p": {"electrons_per_atom": 3.8, "centre_eV": -3.08, "lower_mark_eV": -4.4, "upper_mark_eV": -1.7}}, "states_at_the_fermi_level_per_eV_per_atom": 0.54, "mean_states_per_eV_per_atom_in_ranges_from_the_fermi_level": {"−1.5 to 0 eV": 0.32, "−0.3 to 0 eV": 0.44, "0 to 0.3 eV": 0.8, "0 to 1.5 eV": 0.68}, "shares_at_the_fermi_level_percent": {"Y 4d": 84, "Sb 5p": 5, "Si 3p": 3, "the rest": 8}, "states_at_the_fermi_level_per_eV_per_atom_of_its_element": {"Y 4d": 0.8, "Si 3p": 0.11, "Sb 5s": 0.008, "Sb 5p": 0.09}}, "ground_state": {"method": "r²SCAN+rVV10", "program": "our DFT code", "energy_above_hull_meV_per_atom": 44, "magnetic_order": "ferromagnetic"}, "notes_on_the_results": {"notes": ["Part of Y 4d lies far down, among the s bands, which pull its lower mark down to −6.9 eV, so that isn't given as a value.", "Within 1.5 eV of the Fermi level the density of states, per eV and atom and averaged over about 0.1 eV, is highest (0.88) at +0.20 eV. Within 1.5 eV of the Fermi level it is lowest (0.044) at −0.80 eV.", "The remaining notes are on the crystal's structure and ground state.", "DFT often gives a metal weak moments that the real one lacks, so this one's may not be real."]}, "run_times": {"this_property": ["Our DFT code, r²SCAN+rVV10 single point with density of states (14 atoms, 6×6×6 k-mesh, 11×11×11 k-mesh for the density of states, spin-polarised): 2.9 min on 16 vCPUs (AMD EPYC)."]}}